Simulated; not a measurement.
{"formula": "ScAuAl4Ge2", "space_group": "R-3m", "property": "orbital make-up of the electronic states", "method": {"name": "r²SCAN, with Löwdin's projections of the states", "program": "our DFT code", "known_error": "In our tests on 61 crystals, our DFT code and VASP agreed within 0.05 eV on a centre and 1 point on a share nine times in ten, but another choice of orbitals often changes a share by 10 to 60% of itself, and typically moves a centre by 0.1 eV, or by 0.3 for an early metal's d and 0.7 for a metal's p."}, "notes": ["Our DFT code projects the states on free atoms' orbitals, made orthogonal by Löwdin's method, and our own script averages over energy, so counts and shares are approximate.", "A shell's centre is the mean energy of the middle 80% of its filled states, over all its element's atoms, and its marks are the means around their 10% and 90% points. Its count includes its share of the bonds, so a formally empty shell has one too.", "Energies are from the Fermi level, and states are counted down to −12 eV, or −17 for Sc 3d, Al 3p, Ge 4s and Ge 4p. A shell may have gaps between its marks, so its centre is a mean and needn't be a level. Weight in a distant band can pull a mark far out, and the centre too.", "Densities of states are of both spins, and are converged to about 5%, except beside narrow peaks and in dips. Those at the Fermi level are averaged over about 0.1 eV, so beside a steep edge they take in its tail.", "The rest of the states lies in shells that aren't named, such as most elements' outer s, or in no orbital, as between the atoms. Most metals' empty p shells aren't projected on, so their neighbours' counts and shares take in part of that weight.", "The d shell of Sc is wide enough to take in part of the neighbours' states, so its weight in the filled states and at the Fermi level can be too high.", "These states are calculated without spin–orbit coupling, which would split Au 5d."], "structure": {"cell": {"a": 4.171, "c": 30.032}, "sites": [["Sc", "3a", 0, 0, 0], ["Au", "3b", 0, 0, 0.5], ["Al", "6c", 0, 0, 0.194], ["Al", "6c", 0, 0, 0.4141], ["Ge", "6c", 0, 0, 0.2815]], "relaxed_in": "r²SCAN", "starting_structure": "a guess, made by putting other elements into another crystal's structure, and relaxing or resizing it with learned potentials"}, "values": {"filled_shells": {"Sc 3d": {"electrons_per_atom": 1.8, "centre_eV": -2.51, "lower_mark_eV": -6.7, "upper_mark_eV": -0.4}, "Au 5d": {"electrons_per_atom": 9.5, "centre_eV": -6.95, "lower_mark_eV": -7.7, "upper_mark_eV": -5.5}, "Al 3p": {"electrons_per_atom": 2.1, "centre_eV": -4.66, "lower_mark_eV": -9.9, "upper_mark_eV": -1.2}, "Ge 4s": {"electrons_per_atom": 1.3, "centre_eV": -9.45, "lower_mark_eV": -11.2, "upper_mark_eV": -4.9}, "Ge 4p": {"electrons_per_atom": 3.3, "centre_eV": -3.5, "lower_mark_eV": -6.4, "upper_mark_eV": -1.4}}, "states_at_the_fermi_level_per_eV_per_atom": 0.21, "mean_states_per_eV_per_atom_in_ranges_from_the_fermi_level": {"−1.5 to 0 eV": 0.25, "−0.3 to 0 eV": 0.2, "0 to 0.3 eV": 0.25, "0 to 1.5 eV": 0.49}, "shares_at_the_fermi_level_percent": {"Sc 3d": 37, "Al 3p": 28, "Ge 4p": 13, "Ge 4s": 2, "Au 5d": 1, "the rest": 19}, "states_at_the_fermi_level_per_eV_per_atom_of_its_element": {"Sc 3d": 0.63, "Au 5d": 0.024, "Al 3p": 0.12, "Ge 4s": 0.015, "Ge 4p": 0.11}}, "ground_state": {"method": "r²SCAN", "program": "our DFT code", "energy_above_hull_meV_per_atom": 0, "magnetic_order": "none"}, "notes_on_the_results": {"notes": ["Within 1.5 eV of the Fermi level the density of states, per eV and atom and averaged over about 0.1 eV, is highest (0.85) at +1.35 eV. Within 1.5 eV of the Fermi level it is lowest (0.15) at −0.65 eV."]}, "run_times": {"this_property": ["Our DFT code, r²SCAN single point with density of states (8 atoms, 10×10×10 k-mesh, 18×18×18 k-mesh for the density of states): 28 s on 16 vCPUs (AMD EPYC)."]}}